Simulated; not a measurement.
{"material": "Pbcn MgNb₂O₆(100) on Pca2₁ HfO₂(210)", "family": "junctions of semiconductors and insulators", "design": {"substrate": "HfO2 Pca2_1", "film": "MgNb2O6", "fit": 1}, "method": "One abrupt interface between two stoichiometric slabs in vacuum, at 0 K, with the film strained to the substrate. Indices are on the axes of each space group's standard setting. Each crystal was relaxed beforehand in r²SCAN+rVV10 in VASP. The learned potential PET-MAD ranked its faces and endings, and with D3 chose the arrangement, and but for magnetic metals and some other magnets set the film's thinning and inner displacements and each slab's far face, which DFT holds as they are. r²SCAN+rVV10 in our DFT code (PAW, 480 eV, dipole correction) relaxed up to 6 Å on each side of the interface, and the same atoms of each slab alone, for up to three pairs of endings. The values are those of the pair with the highest work of separation less the cost of its two cuts, which is the potential's less what the bare slabs gain in DFT. Band edges are those of the unstrained bulk crystals in HSE06, plus any spin–orbit shift from r²SCAN in VASP, lined up by the atoms' potentials in each slab's middle, and followed to the interface along any field there.", "check_against_measurements": {"summary": "The valence offsets were compared with published measurements on 103 pairs, whatever face was measured, and the conduction offsets on 40, many of them derived from measured gaps. They were 0.91 and 0.93 eV off (root mean square). Half of the valence offsets were within 0.38 eV, but 19 missed by over 1 eV, and the worst by 3.9 eV. Sorted afterwards, those with a face that is said to be made neutral by a partly filled plane, or with a warning of a field, did no better than predicting no change, and those with a gap of over 6 eV were about 1.2 eV off. The work and the dipole are unchecked. About a fifth of the library was added after this comparison: most of its magnets, ordered alloys and semimetals, every crystal of over 24 atoms, and those with Pr, Nd or a noble gas.", "properties": {"valence offset": {"bar": "missed, with a mean error in a change of 0.92 eV, against a bar of 0.35 and 1.76 for predicting no change", "least_change_taken_as_resolved": "0.95 eV"}, "conduction offset": {"bar": "missed, with a mean error in a change of 0.70 eV, against a bar of 0.35 and 1.42 for predicting no change", "least_change_taken_as_resolved": "0.95 eV"}}}, "warnings": ["Only those faces of MgNb₂O₆ that have small cells were tried, so it may have one of lower energy.", "Nothing tests how far the two crystals would react in time, or whether this interface could be grown. Other faces, endings or oxygen contents can give very different values."], "caution": "Some of these results are doubtful; see the notes after them.", "substrate": {"formula": "HfO2", "space_group": "Pca2_1", "lattice_lengths_A": [5.223, 5.015, 5.037], "face": "(210)", "cells_in_the_ending": 1, "outer_planes_before_relaxing": "HfO, HfO at 0.3 Å, O₃ at 0.7 Å, O₂ at 1.1 Å", "on_the_relaxed_bare_face": "each element's outermost atom lies at a depth of 0.0 Å for O and 0.7 Å for Hf", "hse06_gap_eV": 6.04, "r2scan_rvv10_gap_without_spin_orbit_coupling_eV": 4.95, "spin_orbit_coupling_included": true, "bare_ionisation_energy_eV": 7.77, "bare_electron_affinity_eV": 1.73}, "film": {"formula": "MgNb2O6", "space_group": "Pbcn", "lattice_lengths_A": [14.157, 5.684, 5.014], "face": "(100)", "cells_in_the_ending": 1, "outer_planes_before_relaxing": "Mg, O₄ at 1.2 Å, Nb₂ at 2.3 Å (the cut goes through a plane of Mg₂, and leaves it partly filled, with Mg)", "on_the_relaxed_bare_face": "each element's outermost atom lies at a depth of 0.0 Å for Mg, 0.4 Å for O and 1.5 Å for Nb", "note": "The lattice lengths are the unstrained crystal's, and the bare levels the strained film's.", "hse06_gap_eV": 5.18, "r2scan_rvv10_gap_without_spin_orbit_coupling_eV": 4.09, "spin_orbit_coupling_included": true, "bare_ionisation_energy_eV": 6.71, "bare_electron_affinity_eV": 1.53}, "fit": "2 cells of MgNb₂O₆(100) on 1 of HfO₂(210), with [001] along [001], in 57.0 Å² and 204 atoms; the film is strained by +0.4% and −0.5% in the plane and +0.2% along its normal", "values": {"valence_offset_eV": -0.49, "conduction_offset_eV": -1.35, "work_of_separation_J_per_m2": 2.21, "shortest_distance_across_A": 1.95, "interface_dipole_eV": -1.55, "alignment": "staggered (type II), with the lower conduction edge in MgNb₂O₆ and the higher valence edge in HfO₂"}, "standard_errors": {}, "definitions": {"valence_offset_eV": "The film's valence edge less the substrate's.", "conduction_offset_eV": "The film's conduction edge less the substrate's.", "work_of_separation_J_per_m2": "The energy to part the interface into two relaxed slabs, with the film still strained.", "shortest_distance_across_A": "The shortest distance between an atom of the substrate and one of the film.", "interface_dipole_eV": "How far joining raises the film's levels against the substrate's, from where a common vacuum level puts them."}, "search": ["the learned potential PET-MAD, with D3's dispersion, relaxed 32 placings, and has a work of separation of 2.25 J/m² for this one", "HfO₂ ends, before relaxing and in one cell of its face, in HfO, HfO at 0.3 Å, O₃ at 0.7 Å, O₂ at 1.1 Å", "MgNb₂O₆ ends, before relaxing and in one cell of its face, in Mg, O₄ at 1.2 Å, Nb₂ at 2.3 Å (the cut goes through a plane of Mg₂, and leaves it partly filled, with Mg)"], "other_endings": [], "bonding": "shortest distance across 1.95 Å (Mg–O, the film's atom first); contacts within 1.17 times their covalent radii and 0.7 Å of both atoms' shortest: Mg–O 8.8 per nm² at 1.95–2.09 Å, O–Hf 5.3 per nm² at 2.13–2.40 Å", "structure": {"cell_A": [[5.037, 0.0, 0.0], [0.0, 11.308, 0.0], [0.0, 0.0, 53.76]], "symbols": "O Hf Hf O O O O O O Hf Hf O O Hf Hf O O O O O O Hf Hf O O Hf Hf O O O O O O Hf Hf O O Hf Hf O O O O O O Hf Hf O O Hf Hf O O O O O O Hf Hf O O Hf Hf O O O O O O Hf Hf O O Hf Hf O O O O O O Hf Hf O O Hf Hf O O O O O O Hf Hf O Mg O O O O Nb Nb O O O O Nb Nb O O O O Mg Mg O O O O Nb Nb O O O O Nb Nb O O O O Mg Mg O O O O Nb Nb O O O O Nb Nb O O O O Mg Mg O O O O Nb Nb O O O O Nb Nb O O O O Mg Mg O O O O Nb Nb O O O O Nb Nb O O O O Mg Mg O O O O Nb Nb O O O O Nb Nb O O O O Mg", "substrate_atoms": 96, "positions_from_the_learned_potential_A": [[0.89, 6.33, 7.2], [2.06, 5.0, 8.03], [0.14, 10.59, 7.87], [1.14, 0.82, 7.2], [1.35, 8.99, 7.99], [3.92, 8.88, 8.14], [0.92, 3.38, 8.17], [3.43, 3.36, 8.25], [3.42, 0.03, 8.56], [2.26, 1.74, 8.59], [0.12, 7.4, 8.71], [3.45, 6.15, 8.92], [0.9, 10.84, 9.68], [2.62, 9.5, 9.58], [4.83, 3.63, 9.87], [0.98, 5.5, 9.72], [1.15, 2.04, 10.29], [3.68, 1.97, 10.49], [1.32, 8.01, 10.42], [3.85, 7.97, 10.6], [3.19, 4.41, 10.91], [2.59, 6.34, 10.94], [4.98, 0.49, 11.26], [3.27, 10.61, 11.22], [0.64, 3.85, 11.93], [2.44, 2.75, 12.0], [0.01, 8.21, 12.28], [0.72, 10.09, 12.29], [1.26, 6.49, 12.6], [3.78, 6.42, 12.74], [1.26, 1.2, 12.79], [3.78, 1.12, 12.93], [3.21, 8.82, 13.21], [2.52, 10.73, 13.23], [0.0, 4.92, 13.53], [3.21, 3.81, 13.54], [0.69, 8.25, 14.3], [2.52, 7.14, 14.31], [0.0, 1.33, 14.61], [0.69, 3.24, 14.64], [1.26, 10.94, 14.91], [3.78, 10.86, 15.06], [1.26, 5.64, 15.1], [3.78, 5.57, 15.24], [3.21, 1.96, 15.52], [2.52, 3.87, 15.55], [0.0, 9.37, 15.85], [3.21, 8.26, 15.86], [0.69, 1.39, 16.62], [2.52, 0.28, 16.62], [0.0, 5.78, 16.93], [0.69, 7.69, 16.95], [1.26, 4.08, 17.23], [3.78, 4.0, 17.37], [1.26, 10.09, 17.42], [3.78, 10.02, 17.56], [3.21, 6.41, 17.84], [2.52, 8.32, 17.86], [0.0, 2.51, 18.17], [3.21, 1.4, 18.17], [0.69, 5.84, 18.93], [2.52, 4.73, 18.94], [0.0, 10.23, 19.24], [0.69, 0.83, 19.27], [1.26, 8.53, 19.55], [3.78, 8.45, 19.69], [1.26, 3.23, 19.73], [3.79, 3.15, 19.88], [3.23, 10.86, 20.16], [2.51, 1.45, 20.19], [5.0, 6.92, 20.48], [3.19, 5.81, 20.51], [0.75, 10.33, 21.27], [2.49, 9.16, 21.24], [5.02, 3.38, 21.55], [0.68, 5.26, 21.63], [1.25, 1.77, 21.87], [3.8, 1.57, 22.0], [1.22, 7.66, 22.01], [3.72, 7.52, 22.2], [3.26, 4.0, 22.44], [2.45, 5.86, 22.61], [0.03, 0.12, 22.87], [3.34, 10.15, 22.79], [0.95, 3.66, 23.79], [2.57, 2.32, 23.56], [4.95, 7.8, 23.8], [0.78, 9.62, 24.0], [1.3, 6.4, 24.4], [3.82, 5.92, 24.3], [1.38, 0.77, 24.22], [3.8, 0.65, 24.48], [3.43, 8.51, 24.93], [2.54, 10.33, 24.71], [5.03, 4.62, 25.26], [3.59, 3.21, 25.04], [0.9, 1.76, 46.56], [0.09, 3.46, 46.22], [2.58, 2.49, 46.04], [1.95, 5.58, 46.01], [4.58, 0.59, 45.95], [0.59, 4.7, 45.05], [3.14, 1.25, 44.89], [3.98, 5.08, 43.82], [1.47, 0.95, 43.74], [1.51, 3.75, 43.6], [4.05, 2.33, 43.56], [3.15, 4.09, 42.37], [0.64, 2.01, 42.36], [4.79, 3.64, 41.46], [2.27, 2.47, 41.45], [2.35, 5.24, 41.23], [4.87, 0.87, 41.23], [0.65, 4.94, 40.11], [3.17, 1.17, 40.11], [1.47, 0.87, 38.99], [3.99, 5.23, 38.99], [4.07, 2.46, 38.76], [1.55, 3.64, 38.76], [0.66, 2.01, 37.85], [3.17, 4.1, 37.85], [2.31, 2.35, 36.65], [4.83, 3.76, 36.65], [4.83, 0.93, 36.48], [2.31, 5.18, 36.48], [3.18, 1.27, 35.28], [0.66, 4.83, 35.28], [1.55, 0.82, 34.37], [4.07, 5.29, 34.37], [3.98, 2.41, 34.14], [1.47, 3.7, 34.14], [3.17, 3.99, 33.02], [0.65, 2.11, 33.02], [4.87, 3.69, 31.9], [2.35, 2.41, 31.9], [2.26, 5.29, 31.67], [4.78, 0.81, 31.67], [0.62, 4.87, 30.78], [3.19, 1.27, 30.78], [4.04, 5.23, 29.51], [1.56, 0.89, 29.59], [1.53, 3.83, 29.39], [4.06, 2.4, 29.42], [3.13, 4.18, 28.15], [0.7, 2.05, 28.32], [4.8, 3.68, 27.23], [2.33, 2.49, 27.38], [2.37, 5.19, 26.87], [0.08, 0.89, 27.17], [3.59, 1.52, 26.22], [0.9, 7.41, 46.56], [0.09, 9.11, 46.22], [2.58, 8.14, 46.04], [1.95, 11.24, 46.01], [4.58, 6.24, 45.95], [0.59, 10.35, 45.05], [3.14, 6.9, 44.89], [3.98, 10.73, 43.82], [1.47, 6.6, 43.74], [1.51, 9.4, 43.6], [4.05, 7.99, 43.56], [3.15, 9.74, 42.37], [0.64, 7.66, 42.36], [4.79, 9.3, 41.46], [2.27, 8.12, 41.45], [2.35, 10.89, 41.23], [4.87, 6.52, 41.23], [0.65, 10.59, 40.11], [3.17, 6.82, 40.11], [1.47, 6.52, 38.99], [3.99, 10.89, 38.99], [4.07, 8.12, 38.76], [1.55, 9.3, 38.76], [0.66, 7.66, 37.85], [3.17, 9.75, 37.85], [2.31, 8.0, 36.65], [4.83, 9.41, 36.65], [4.83, 6.58, 36.48], [2.31, 10.83, 36.48], [3.18, 6.93, 35.28], [0.66, 10.49, 35.28], [1.55, 6.47, 34.37], [4.07, 10.94, 34.37], [3.98, 8.06, 34.14], [1.47, 9.35, 34.14], [3.17, 9.65, 33.02], [0.65, 7.77, 33.02], [4.87, 9.35, 31.9], [2.35, 8.06, 31.9], [2.26, 10.94, 31.67], [4.78, 6.47, 31.67], [0.66, 10.46, 30.74], [3.13, 6.92, 30.74], [4.02, 10.82, 29.52], [1.49, 6.57, 29.53], [1.5, 9.42, 29.36], [3.97, 7.97, 29.37], [3.17, 9.74, 28.16], [0.52, 7.55, 28.09], [4.72, 9.16, 27.34], [2.14, 8.09, 27.28], [2.65, 10.85, 26.75], [4.86, 6.42, 26.81], [2.78, 6.86, 25.82]], "relaxed_positions_A": [[0.89, 6.33, 7.2], [2.06, 5.0, 8.03], [0.14, 10.59, 7.87], [1.14, 0.82, 7.2], [1.35, 8.99, 7.99], [3.92, 8.88, 8.14], [0.92, 3.38, 8.17], [3.43, 3.36, 8.25], [3.42, 0.03, 8.56], [2.26, 1.74, 8.59], [0.12, 7.4, 8.71], [3.45, 6.15, 8.92], [0.9, 10.84, 9.68], [2.62, 9.5, 9.58], [4.83, 3.63, 9.87], [0.98, 5.5, 9.72], [1.15, 2.04, 10.29], [3.68, 1.97, 10.49], [1.32, 8.01, 10.42], [3.85, 7.97, 10.6], [3.19, 4.41, 10.91], [2.59, 6.34, 10.94], [4.98, 0.49, 11.26], [3.27, 10.61, 11.22], [0.64, 3.85, 11.93], [2.44, 2.75, 12.0], [0.01, 8.21, 12.28], [0.72, 10.09, 12.29], [1.26, 6.49, 12.6], [3.78, 6.42, 12.74], [1.26, 1.2, 12.79], [3.78, 1.12, 12.93], [3.21, 8.82, 13.21], [2.52, 10.73, 13.23], [0.0, 4.92, 13.53], [3.21, 3.81, 13.54], [0.69, 8.25, 14.3], [2.52, 7.14, 14.31], [0.0, 1.33, 14.61], [0.69, 3.24, 14.64], [1.26, 10.94, 14.91], [3.78, 10.86, 15.06], [1.26, 5.64, 15.1], [3.78, 5.57, 15.24], [3.21, 1.96, 15.52], [2.52, 3.87, 15.55], [0.0, 9.37, 15.85], [3.21, 8.26, 15.86], [0.69, 1.39, 16.62], [2.52, 0.28, 16.62], [0.0, 5.78, 16.93], [0.69, 7.69, 16.95], [1.26, 4.08, 17.23], [3.78, 4.0, 17.37], [1.26, 10.09, 17.42], [3.78, 10.02, 17.56], [3.21, 6.41, 17.84], [2.52, 8.32, 17.86], [0.0, 2.51, 18.17], [3.21, 1.4, 18.17], [0.69, 5.84, 18.93], [2.52, 4.73, 18.94], [0.0, 10.23, 19.24], [0.69, 0.83, 19.27], [1.26, 8.53, 19.55], [3.78, 8.45, 19.69], [1.26, 3.23, 19.73], [3.79, 3.15, 19.88], [3.21, 10.85, 20.15], [2.51, 1.45, 20.19], [5.0, 6.92, 20.48], [3.18, 5.82, 20.51], [0.74, 10.32, 21.28], [2.5, 9.16, 21.24], [5.02, 3.38, 21.54], [0.67, 5.27, 21.64], [1.25, 1.76, 21.87], [3.8, 1.56, 21.99], [1.22, 7.66, 22.01], [3.72, 7.53, 22.2], [3.24, 3.99, 22.42], [2.45, 5.85, 22.6], [0.03, 0.11, 22.87], [3.33, 10.15, 22.79], [0.94, 3.64, 23.79], [2.56, 2.31, 23.55], [4.96, 7.79, 23.79], [0.78, 9.62, 24.0], [1.29, 6.39, 24.4], [3.82, 5.91, 24.29], [1.37, 0.77, 24.23], [3.8, 0.64, 24.48], [3.43, 8.5, 24.92], [2.54, 10.32, 24.7], [5.02, 4.62, 25.25], [3.59, 3.21, 25.03], [0.92, 1.76, 46.55], [0.11, 3.46, 46.22], [2.6, 2.49, 46.04], [1.97, 5.59, 46.0], [4.6, 0.59, 45.95], [0.61, 4.7, 45.05], [3.16, 1.25, 44.88], [3.99, 5.08, 43.82], [1.49, 0.95, 43.74], [1.53, 3.75, 43.6], [4.07, 2.33, 43.56], [3.17, 4.09, 42.37], [0.66, 2.01, 42.36], [4.8, 3.64, 41.45], [2.28, 2.47, 41.45], [2.37, 5.24, 41.23], [4.89, 0.87, 41.23], [0.67, 4.94, 40.11], [3.19, 1.17, 40.11], [1.49, 0.87, 38.99], [4.0, 5.23, 38.99], [4.09, 2.46, 38.76], [1.57, 3.64, 38.76], [0.68, 2.01, 37.85], [3.19, 4.1, 37.84], [2.33, 2.35, 36.65], [4.85, 3.76, 36.65], [4.85, 0.93, 36.47], [2.33, 5.18, 36.47], [3.19, 1.27, 35.28], [0.67, 4.84, 35.27], [1.57, 0.82, 34.36], [4.09, 5.29, 34.36], [4.0, 2.41, 34.13], [1.48, 3.7, 34.13], [3.18, 3.99, 33.01], [0.67, 2.11, 33.02], [4.89, 3.7, 31.9], [2.37, 2.41, 31.9], [2.28, 5.29, 31.67], [4.8, 0.82, 31.67], [0.64, 4.87, 30.77], [3.2, 1.27, 30.77], [4.07, 5.23, 29.51], [1.58, 0.9, 29.58], [1.56, 3.83, 29.38], [4.08, 2.4, 29.42], [3.15, 4.17, 28.16], [0.71, 2.05, 28.31], [4.83, 3.67, 27.23], [2.35, 2.48, 27.38], [2.42, 5.2, 26.89], [0.08, 0.88, 27.16], [3.59, 1.51, 26.21], [0.92, 7.41, 46.55], [0.11, 9.11, 46.22], [2.6, 8.14, 46.04], [1.97, 11.24, 46.0], [4.6, 6.25, 45.95], [0.61, 10.35, 45.05], [3.16, 6.9, 44.88], [3.99, 10.73, 43.82], [1.49, 6.6, 43.74], [1.53, 9.4, 43.6], [4.07, 7.99, 43.56], [3.17, 9.74, 42.37], [0.66, 7.67, 42.36], [4.8, 9.3, 41.45], [2.28, 8.12, 41.45], [2.37, 10.89, 41.23], [4.89, 6.52, 41.23], [0.67, 10.59, 40.11], [3.19, 6.82, 40.11], [1.49, 6.53, 38.99], [4.0, 10.89, 38.99], [4.09, 8.12, 38.76], [1.57, 9.3, 38.76], [0.68, 7.66, 37.85], [3.19, 9.75, 37.84], [2.33, 8.0, 36.65], [4.85, 9.41, 36.65], [4.85, 6.58, 36.47], [2.33, 10.83, 36.47], [3.19, 6.93, 35.28], [0.67, 10.49, 35.27], [1.57, 6.47, 34.36], [4.09, 10.94, 34.36], [4.0, 8.06, 34.13], [1.48, 9.35, 34.13], [3.18, 9.65, 33.01], [0.67, 7.77, 33.02], [4.89, 9.35, 31.9], [2.37, 8.06, 31.9], [2.28, 10.95, 31.67], [4.8, 6.47, 31.67], [0.68, 10.46, 30.74], [3.15, 6.92, 30.74], [4.04, 10.82, 29.52], [1.52, 6.58, 29.53], [1.53, 9.42, 29.37], [4.0, 7.97, 29.37], [3.18, 9.74, 28.15], [0.55, 7.55, 28.1], [4.75, 9.17, 27.33], [2.18, 8.09, 27.29], [2.65, 10.85, 26.76], [4.91, 6.43, 26.82], [2.77, 6.86, 25.8]], "largest_force_eV_per_A": 0.017}, "notes_on_the_results": {"warnings": ["MgNb₂O₆'s bare levels, and so the dipole, are those of its partly filled plane, and may be far from a real surface's. So may the line-up, where the crystals hardly bond.", "The crystals have begun to react or mix, and the values include that. These atoms have lost at least half of their shortest bonds to their own crystal, and are bonded to the other: 1 O of MgNb₂O₆ (from Mg to Hf)."]}, "run_times": ["structure search with the learned potential PET-MAD and D3 (204 atoms): 881 s on 16 vCPUs (AMD EPYC).", "r²SCAN+rVV10 potentials and edges of a bulk crystal in our DFT code, 2 runs (12 to 36 atoms): 7 to 10 s each on 16 vCPUs (AMD EPYC, Intel Xeon).", "HSE06 band edges of a bulk crystal in our DFT code (12 atoms): 11 s on 16 vCPUs (AMD EPYC).", "HSE06 band edges of a bulk crystal in our DFT code (36 atoms): 15 s on 60 vCPUs (AMD EPYC).", "r²SCAN+rVV10 relaxation of a slab in our DFT code, 3 runs (96 to 204 atoms): 106 to 826 s each on 16 vCPUs (AMD EPYC).", "r²SCAN+rVV10 single point of a slab in our DFT code, 3 runs (96 to 204 atoms): 49 to 323 s each on 16 vCPUs (AMD EPYC, Intel Xeon)."]}